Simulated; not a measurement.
{"material": "Fm-3m Li₂O(111) on Cmc2₁ Si₂N₂O(100)", "family": "junctions of semiconductors and insulators", "design": {"substrate": "Si2N2O", "film": "Li2O", "fit": 1}, "method": "One abrupt interface between two stoichiometric slabs in vacuum, at 0 K, with the film strained to the substrate. Indices are on the axes of each space group's standard setting. Each crystal was relaxed beforehand in r²SCAN+rVV10 in VASP. The learned potential PET-MAD ranked its faces and endings, and with D3 chose the arrangement, and but for magnetic metals and some other magnets set the film's thinning and inner displacements and each slab's far face, which DFT holds as they are. r²SCAN+rVV10 in our DFT code (PAW, 480 eV, dipole correction) relaxed up to 6 Å on each side of the interface, and the same atoms of each slab alone, for up to three pairs of endings. The values are those of the pair with the highest work of separation less the cost of its two cuts, which is the potential's less what the bare slabs gain in DFT. That pair's bare substrate is then looked up in a table, made once beforehand, of the slabs that this library's calculations relaxed for the same cut of that face. The lowest in the same cell and on the same k-mesh is taken, unless one on another mesh, or in a smaller cell that tiles this one, is clearly lower. Any with more paired anions is passed over. The table's slab is run as it stands, in this cell and on this k-mesh, and here it's 0.39 J/m² lower than the search's own. So the work of separation, the substrate's bare levels and the dipole are that slab's. The bare film is the search's own, and may not be its lowest. The film is then joined to that slab again, as it is wherever under 0.5 J/m² of work is left. On that build the new cell ends 0.05 J/m² below the first, so it's reported, and its positions from the learned potential are that placing's. The single points of both bare slabs are then that build's too, as are the bulk runs that line the slabs up. HSE06's edges are from an earlier build, and keep the places that they have there against the middle of r²SCAN+rVV10's gap. Band edges are those of the unstrained bulk crystals in HSE06, plus any spin–orbit shift, lined up by the atoms' potentials in each slab's middle, and followed to the interface along any field there.", "check_against_measurements": {"summary": "The valence offsets were compared with published measurements on 103 pairs, whatever face was measured, and the conduction offsets on 40, many of them derived from measured gaps. They were 0.91 and 0.93 eV off (root mean square). Half of the valence offsets were within 0.38 eV, but 19 missed by over 1 eV, and the worst by 3.9 eV. Sorted afterwards, those with a face that is said to be made neutral by a partly filled plane, or with a warning of a field, did no better than predicting no change, and those with a gap of over 6 eV were about 1.2 eV off. The work and the dipole are unchecked. About a fifth of the library was added after this comparison: most of its magnets, ordered alloys and semimetals, every crystal of over 24 atoms, and those with Pr, Nd or a noble gas.", "properties": {"valence offset": {"bar": "missed, with a mean error in a change of 0.92 eV, against a bar of 0.35 and 1.76 for predicting no change", "least_change_taken_as_resolved": "0.95 eV"}, "conduction offset": {"bar": "missed, with a mean error in a change of 0.70 eV, against a bar of 0.35 and 1.42 for predicting no change", "least_change_taken_as_resolved": "0.95 eV"}}}, "known_limit": "Our DFT code often warns that a k-mesh, which is shifted off Γ, lacks the crystal's symmetry. For 107 bulk crystals with that warning, the HSE06 gaps were within 0.1 eV of VASP's. Its effect on the slabs is untested.", "warnings": ["Nothing tests how far the two crystals would react in time, or whether this interface could be grown. Other faces, endings or oxygen contents can give very different values."], "caution": "Some of these results are doubtful; see the notes after them.", "substrate": {"formula": "Si2N2O", "space_group": "Cmc2_1", "lattice_lengths_A": [8.874, 5.489, 4.849], "face": "(100)", "cells_in_the_ending": 1, "outer_planes_before_relaxing": "O, Si₂ at 1.6 Å, N₂ at 1.9 Å, N₂ at 2.5 Å (the cut goes through a plane of O₂, and leaves it partly filled, with O)", "on_the_relaxed_bare_face": "each element's outermost atom lies at a depth of 0.0 Å for O, 1.2 Å for Si and 1.4 Å for N", "hse06_gap_eV": 6.65, "r2scan_rvv10_gap_without_spin_orbit_coupling_eV": 5.56, "spin_orbit_coupling_included": false, "bare_ionisation_energy_eV": 8.05, "bare_electron_affinity_eV": 1.4}, "film": {"formula": "Li2O", "space_group": "Fm-3m", "lattice_lengths_A": [4.565, 4.565, 4.565], "face": "(111)", "cells_in_the_ending": 1, "outer_planes_before_relaxing": "Li, O at 0.7 Å, Li at 1.3 Å, Li at 2.6 Å", "on_the_relaxed_bare_face": "each element's outermost atom lies at a depth of 0.0 Å for Li and 0.6 Å for O", "note": "The lattice lengths are the unstrained crystal's, and the bare levels the strained film's.", "hse06_gap_eV": 6.67, "r2scan_rvv10_gap_without_spin_orbit_coupling_eV": 5.72, "spin_orbit_coupling_included": false, "bare_ionisation_energy_eV": 4.89, "bare_electron_affinity_eV": -1.78}, "fit": "6 cells of Li₂O(111) on 2 of Si₂N₂O(100), with [1-21] along [010], in 53.2 Å² and 226 atoms; the film is strained by +0.1% and −1.8% in the plane and +0.5% along its normal", "values": {"valence_offset_eV": 2.95, "conduction_offset_eV": 2.97, "work_of_separation_J_per_m2": 0.31, "shortest_distance_across_A": 2.02, "interface_dipole_eV": -0.21, "alignment": "staggered (type II), with the lower conduction edge in Si₂N₂O and the higher valence edge in Li₂O"}, "standard_errors": {"valence_offset_eV": 0.26, "conduction_offset_eV": 0.26, "work_of_separation_J_per_m2": 0.03, "shortest_distance_across_A": 0.02, "interface_dipole_eV": 0.26}, "definitions": {"valence_offset_eV": "The film's valence edge less the substrate's.", "conduction_offset_eV": "The film's conduction edge less the substrate's.", "work_of_separation_J_per_m2": "The energy to part the interface into two relaxed slabs, with the film still strained.", "shortest_distance_across_A": "The shortest distance between an atom of the substrate and one of the film.", "interface_dipole_eV": "How far joining raises the film's levels against the substrate's, from where a common vacuum level puts them.", "standard_errors": "Rough allowances for tied endings or joined cells, a field in a slab, charge in r²SCAN's bands or a semimetal's gap on the k-mesh. They aren't statistical, and leave out the method's own error."}, "search": ["the learned potential PET-MAD, with D3's dispersion, relaxed 32 placings, and has a work of separation of 0.82 J/m² for the first joined cell, against its own bare slabs", "Si₂N₂O ends, before relaxing and in one cell of its face, in O, Si₂ at 1.6 Å, N₂ at 1.9 Å, N₂ at 2.5 Å (the cut goes through a plane of O₂, and leaves it partly filled, with O)", "Li₂O ends, before relaxing and in one cell of its face, in Li, O at 0.7 Å, Li at 1.3 Å, Li at 2.6 Å"], "other_endings": [], "bonding": "shortest distance across 2.02 Å (Li–O, the film's atom first); contacts within 1.17 times their covalent radii and 0.7 Å of both atoms' shortest: Li–O 3.8 per nm² at 2.02–2.03 Å", "structure": {"cell_A": [[0.0, 5.489, 0.0], [-9.698, 0.0, 0.0], [0.0, 0.0, 56.0]], "symbols": "O Si Si N N N N Si Si O O Si Si N N N N Si Si O O Si Si N N N N Si Si O O Si Si N N N N Si Si O O Si Si N N N N Si Si O O Si Si N N N N Si Si O O Si Si N N N N Si Si O O Si Si N N N N Si Si O O Si Si N N N N Si Si O O Si Si N N N N Si Si O Li O Li Li O Li Li O Li Li O Li Li O Li Li O Li Li O Li Li O Li Li O Li Li O Li Li O Li Li O Li Li O Li Li O Li Li O Li Li O Li Li O Li Li O Li Li O Li Li O Li Li O Li Li O Li Li O Li Li O Li Li O Li Li O Li Li O Li Li O Li Li O Li Li O Li Li O Li Li O Li Li O Li Li O Li Li O Li Li O Li Li O Li Li O Li Li O Li Li O Li Li O Li Li O Li", "substrate_atoms": 100, "positions_from_the_learned_potential_A": [[-4.51, 1.61, 7.61], [-9.64, 1.88, 9.08], [-2.45, 3.49, 9.64], [-1.63, 2.06, 9.65], [-4.09, 3.45, 9.68], [-4.1, 0.74, 10.27], [-1.65, 4.84, 10.17], [-2.44, 0.85, 10.57], [-9.67, 4.72, 10.58], [-4.63, 4.32, 12.14], [-2.14, 1.15, 12.14], [-0.0, 4.66, 13.71], [-2.43, 0.83, 13.71], [-1.68, 4.81, 14.07], [-4.1, 0.68, 14.07], [-4.1, 3.43, 14.65], [-1.68, 2.06, 14.65], [-2.43, 3.57, 15.01], [-0.0, 1.91, 15.01], [-4.59, 1.57, 16.58], [-2.17, 3.92, 16.58], [-0.0, 1.91, 18.15], [-2.43, 3.57, 18.15], [-1.68, 2.06, 18.51], [-4.1, 3.43, 18.51], [-4.1, 0.68, 19.09], [-1.68, 4.81, 19.09], [-2.43, 0.83, 19.45], [-0.0, 4.66, 19.45], [-4.59, 4.32, 21.02], [-2.17, 1.17, 21.02], [-0.0, 4.66, 22.59], [-2.43, 0.83, 22.59], [-1.68, 4.81, 22.95], [-4.1, 0.68, 22.95], [-4.1, 3.43, 23.53], [-1.68, 2.06, 23.53], [-2.43, 3.57, 23.89], [-0.0, 1.91, 23.89], [-4.54, 1.85, 25.54], [-2.3, 3.66, 25.45], [-9.37, 2.29, 27.13], [-2.15, 3.84, 27.02], [-1.3, 2.48, 27.68], [-3.78, 3.8, 27.65], [-3.66, 1.03, 27.99], [-1.26, 5.26, 27.09], [-1.95, 0.96, 28.15], [-9.58, 5.17, 28.14], [-0.95, 0.29, 29.36], [-9.36, 1.61, 7.61], [-4.79, 1.88, 9.08], [-7.3, 3.49, 9.64], [-6.48, 2.06, 9.65], [-8.94, 3.45, 9.68], [-8.95, 0.74, 10.27], [-6.49, 4.84, 10.17], [-7.29, 0.85, 10.57], [-4.82, 4.72, 10.58], [-9.47, 4.32, 12.14], [-6.99, 1.15, 12.14], [-4.85, 4.66, 13.71], [-7.27, 0.83, 13.71], [-6.52, 4.81, 14.07], [-8.95, 0.68, 14.07], [-8.95, 3.43, 14.65], [-6.52, 2.06, 14.65], [-7.27, 3.57, 15.01], [-4.85, 1.91, 15.01], [-9.44, 1.57, 16.58], [-7.02, 3.92, 16.58], [-4.85, 1.91, 18.15], [-7.27, 3.57, 18.15], [-6.52, 2.06, 18.51], [-8.95, 3.43, 18.51], [-8.95, 0.68, 19.09], [-6.52, 4.81, 19.09], [-7.27, 0.83, 19.45], [-4.85, 4.66, 19.45], [-9.44, 4.32, 21.02], [-7.02, 1.17, 21.02], [-4.85, 4.66, 22.59], [-7.27, 0.83, 22.59], [-6.52, 4.81, 22.95], [-8.95, 0.68, 22.95], [-8.95, 3.43, 23.53], [-6.52, 2.06, 23.53], [-7.27, 3.57, 23.89], [-4.85, 1.91, 23.89], [-9.39, 1.85, 25.54], [-7.15, 3.66, 25.45], [-4.52, 2.29, 27.13], [-7.0, 3.84, 27.02], [-6.15, 2.48, 27.68], [-8.63, 3.8, 27.65], [-8.5, 1.03, 27.99], [-6.11, 5.26, 27.09], [-6.8, 0.96, 28.15], [-4.73, 5.17, 28.14], [-5.8, 0.29, 29.36], [-3.33, 5.3, 48.39], [-1.71, 4.38, 47.76], [-4.94, 0.72, 47.09], [-1.71, 4.37, 45.78], [-4.94, 0.71, 45.12], [-3.33, 5.28, 44.47], [-4.95, 0.7, 43.16], [-3.33, 5.27, 42.5], [-1.71, 4.36, 41.83], [-3.33, 5.27, 40.51], [-1.71, 4.36, 39.85], [-4.95, 0.7, 39.18], [-1.71, 4.36, 37.86], [-4.95, 0.7, 37.2], [-3.33, 5.27, 36.54], [-4.95, 0.69, 35.22], [-3.33, 5.27, 34.56], [-1.71, 4.35, 33.9], [-3.33, 5.26, 32.58], [-3.33, 1.6, 31.92], [-4.94, 0.68, 31.28], [-6.56, 5.3, 48.39], [-4.94, 4.38, 47.76], [-8.17, 0.72, 47.09], [-4.95, 4.37, 45.78], [-8.17, 0.71, 45.12], [-6.56, 5.28, 44.47], [-8.18, 0.7, 43.16], [-6.56, 5.27, 42.5], [-4.95, 4.36, 41.83], [-6.56, 5.27, 40.51], [-4.95, 4.36, 39.85], [-8.18, 0.7, 39.18], [-4.95, 4.36, 37.86], [-8.18, 0.7, 37.2], [-6.56, 5.27, 36.54], [-8.18, 0.69, 35.22], [-6.56, 5.27, 34.56], [-4.94, 4.35, 33.9], [-6.56, 5.26, 32.58], [-6.56, 1.6, 31.92], [-8.18, 0.68, 31.28], [-4.94, 2.55, 48.39], [-3.33, 1.63, 47.76], [-6.56, 3.46, 47.09], [-3.33, 1.62, 45.78], [-6.56, 3.45, 45.12], [-4.94, 2.54, 44.47], [-6.56, 3.44, 43.16], [-4.95, 2.53, 42.5], [-3.33, 1.61, 41.83], [-4.95, 2.53, 40.51], [-3.33, 1.61, 39.85], [-6.56, 3.44, 39.18], [-3.33, 1.61, 37.86], [-6.56, 3.44, 37.2], [-4.95, 2.53, 36.54], [-6.56, 3.44, 35.22], [-4.95, 2.52, 34.56], [-3.33, 1.61, 33.9], [-4.94, 2.51, 32.58], [-4.94, 4.34, 31.92], [-6.56, 3.42, 31.28], [-0.1, 5.3, 48.39], [-8.18, 4.38, 47.76], [-1.71, 0.72, 47.09], [-8.18, 4.37, 45.78], [-1.71, 0.71, 45.12], [-0.1, 5.28, 44.47], [-1.71, 0.7, 43.16], [-0.1, 5.27, 42.5], [-8.18, 4.36, 41.83], [-0.1, 5.27, 40.51], [-8.18, 4.36, 39.85], [-1.71, 0.7, 39.18], [-8.18, 4.36, 37.86], [-1.71, 0.7, 37.2], [-0.1, 5.27, 36.54], [-1.71, 0.69, 35.22], [-0.1, 5.27, 34.56], [-8.18, 4.35, 33.9], [-0.1, 5.26, 32.58], [-0.1, 1.6, 31.92], [-1.71, 0.68, 31.28], [-8.18, 2.55, 48.39], [-6.56, 1.63, 47.76], [-0.09, 3.46, 47.09], [-6.56, 1.62, 45.78], [-0.09, 3.45, 45.12], [-8.18, 2.54, 44.47], [-0.1, 3.44, 43.16], [-8.18, 2.53, 42.5], [-6.56, 1.61, 41.83], [-8.18, 2.53, 40.51], [-6.56, 1.61, 39.85], [-0.1, 3.44, 39.18], [-6.56, 1.61, 37.86], [-0.1, 3.44, 37.2], [-8.18, 2.53, 36.54], [-0.1, 3.44, 35.22], [-8.18, 2.52, 34.56], [-6.56, 1.61, 33.9], [-8.18, 2.51, 32.58], [-8.18, 4.34, 31.92], [-0.1, 3.42, 31.28], [-1.71, 2.55, 48.39], [-0.09, 1.63, 47.76], [-3.33, 3.46, 47.09], [-0.1, 1.62, 45.78], [-3.32, 3.45, 45.12], [-1.71, 2.54, 44.47], [-3.33, 3.44, 43.16], [-1.71, 2.53, 42.5], [-0.1, 1.61, 41.83], [-1.71, 2.53, 40.51], [-0.1, 1.61, 39.85], [-3.33, 3.44, 39.18], [-0.1, 1.61, 37.86], [-3.33, 3.44, 37.2], [-1.71, 2.53, 36.54], [-3.33, 3.44, 35.22], [-1.71, 2.52, 34.56], [-0.1, 1.61, 33.9], [-1.71, 2.51, 32.58], [-1.71, 4.34, 31.92], [-3.33, 3.42, 31.28]], "relaxed_positions_A": [[-4.51, 1.61, 7.61], [-9.64, 1.88, 9.08], [-2.45, 3.49, 9.64], [-1.63, 2.06, 9.65], [-4.09, 3.45, 9.68], [-4.1, 0.74, 10.27], [-1.65, 4.84, 10.17], [-2.44, 0.85, 10.57], [-9.67, 4.72, 10.58], [-4.63, 4.32, 12.14], [-2.14, 1.15, 12.14], [-0.0, 4.66, 13.71], [-2.43, 0.83, 13.71], [-1.68, 4.81, 14.07], [-4.1, 0.68, 14.07], [-4.1, 3.43, 14.65], [-1.68, 2.06, 14.65], [-2.43, 3.57, 15.01], [-0.0, 1.91, 15.01], [-4.59, 1.57, 16.58], [-2.17, 3.92, 16.58], [-0.0, 1.91, 18.15], [-2.43, 3.57, 18.15], [-1.68, 2.06, 18.51], [-4.1, 3.43, 18.51], [-4.1, 0.68, 19.09], [-1.68, 4.81, 19.09], [-2.43, 0.83, 19.45], [-0.0, 4.66, 19.45], [-4.59, 4.32, 21.02], [-2.17, 1.17, 21.02], [-0.0, 4.66, 22.59], [-2.43, 0.83, 22.59], [-1.68, 4.81, 22.95], [-4.1, 0.68, 22.95], [-4.1, 3.43, 23.53], [-1.68, 2.06, 23.53], [-2.43, 3.57, 23.89], [-0.0, 1.91, 23.89], [-4.55, 1.85, 25.53], [-2.29, 3.67, 25.45], [-9.36, 2.29, 27.13], [-2.14, 3.84, 27.02], [-1.3, 2.49, 27.67], [-3.77, 3.79, 27.64], [-3.65, 1.03, 27.96], [-1.24, 5.26, 27.09], [-1.96, 0.97, 28.13], [-9.58, 5.17, 28.15], [-0.98, 0.31, 29.35], [-9.36, 1.61, 7.61], [-4.79, 1.88, 9.08], [-7.3, 3.49, 9.64], [-6.48, 2.06, 9.65], [-8.94, 3.45, 9.68], [-8.95, 0.74, 10.27], [-6.49, 4.84, 10.17], [-7.29, 0.85, 10.57], [-4.82, 4.72, 10.58], [-9.47, 4.32, 12.14], [-6.99, 1.15, 12.14], [-4.85, 4.66, 13.71], [-7.27, 0.83, 13.71], [-6.52, 4.81, 14.07], [-8.95, 0.68, 14.07], [-8.95, 3.43, 14.65], [-6.52, 2.06, 14.65], [-7.27, 3.57, 15.01], [-4.85, 1.91, 15.01], [-9.44, 1.57, 16.58], [-7.02, 3.92, 16.58], [-4.85, 1.91, 18.15], [-7.27, 3.57, 18.15], [-6.52, 2.06, 18.51], [-8.95, 3.43, 18.51], [-8.95, 0.68, 19.09], [-6.52, 4.81, 19.09], [-7.27, 0.83, 19.45], [-4.85, 4.66, 19.45], [-9.44, 4.32, 21.02], [-7.02, 1.17, 21.02], [-4.85, 4.66, 22.59], [-7.27, 0.83, 22.59], [-6.52, 4.81, 22.95], [-8.95, 0.68, 22.95], [-8.95, 3.43, 23.53], [-6.52, 2.06, 23.53], [-7.27, 3.57, 23.89], [-4.85, 1.91, 23.89], [-9.38, 1.85, 25.54], [-7.13, 3.68, 25.45], [-4.52, 2.3, 27.12], [-7.0, 3.85, 27.02], [-6.15, 2.49, 27.68], [-8.62, 3.8, 27.65], [-8.5, 1.03, 28.01], [-6.11, 5.26, 27.11], [-6.79, 0.98, 28.17], [-4.72, 5.16, 28.14], [-5.76, 0.31, 29.36], [-3.33, 5.29, 48.43], [-1.71, 4.37, 47.79], [-4.94, 0.71, 47.13], [-1.71, 4.37, 45.81], [-4.94, 0.7, 45.15], [-3.33, 5.28, 44.5], [-4.94, 0.7, 43.2], [-3.33, 5.27, 42.53], [-1.71, 4.36, 41.87], [-3.33, 5.27, 40.55], [-1.71, 4.36, 39.88], [-4.94, 0.7, 39.22], [-1.71, 4.36, 37.9], [-4.94, 0.7, 37.23], [-3.33, 5.27, 36.57], [-4.94, 0.68, 35.24], [-3.33, 5.26, 34.58], [-1.73, 4.33, 33.92], [-3.32, 5.27, 32.55], [-3.32, 1.58, 31.88], [-5.01, 0.67, 31.2], [-6.56, 5.29, 48.43], [-4.94, 4.37, 47.79], [-8.17, 0.71, 47.13], [-4.94, 4.37, 45.81], [-8.17, 0.7, 45.15], [-6.56, 5.28, 44.5], [-8.18, 0.7, 43.2], [-6.56, 5.27, 42.53], [-4.94, 4.36, 41.87], [-6.56, 5.27, 40.55], [-4.94, 4.36, 39.88], [-8.18, 0.7, 39.22], [-4.94, 4.36, 37.9], [-8.18, 0.7, 37.23], [-6.56, 5.27, 36.57], [-8.17, 0.69, 35.25], [-6.56, 5.26, 34.58], [-4.93, 4.34, 33.91], [-6.55, 5.27, 32.59], [-6.59, 1.62, 31.95], [-8.2, 0.71, 31.37], [-4.94, 2.55, 48.43], [-3.32, 1.63, 47.79], [-6.56, 3.46, 47.13], [-3.33, 1.62, 45.81], [-6.55, 3.45, 45.15], [-4.94, 2.53, 44.5], [-6.56, 3.44, 43.2], [-4.94, 2.53, 42.53], [-3.33, 1.61, 41.87], [-4.94, 2.53, 40.55], [-3.33, 1.61, 39.88], [-6.56, 3.44, 39.22], [-3.33, 1.61, 37.9], [-6.56, 3.44, 37.23], [-4.94, 2.53, 36.57], [-6.55, 3.44, 35.25], [-4.94, 2.51, 34.58], [-3.33, 1.59, 33.92], [-4.95, 2.49, 32.58], [-4.93, 4.32, 31.92], [-6.56, 3.44, 31.3], [-0.09, 5.29, 48.43], [-8.17, 4.37, 47.79], [-1.71, 0.71, 47.13], [-8.18, 4.37, 45.81], [-1.71, 0.7, 45.15], [-0.09, 5.28, 44.5], [-1.71, 0.7, 43.2], [-0.09, 5.27, 42.53], [-8.18, 4.36, 41.87], [-0.09, 5.27, 40.55], [-8.18, 4.36, 39.88], [-1.71, 0.7, 39.22], [-8.18, 4.36, 37.9], [-1.71, 0.7, 37.23], [-0.09, 5.27, 36.57], [-1.72, 0.68, 35.25], [-0.09, 5.26, 34.6], [-8.17, 4.36, 33.94], [-0.11, 5.25, 32.64], [-0.08, 1.61, 32.01], [-1.62, 0.63, 31.25], [-8.17, 2.55, 48.43], [-6.56, 1.63, 47.79], [-0.09, 3.46, 47.13], [-6.56, 1.62, 45.81], [-0.09, 3.45, 45.15], [-8.17, 2.53, 44.5], [-0.09, 3.44, 43.2], [-8.18, 2.53, 42.53], [-6.56, 1.61, 41.87], [-8.18, 2.53, 40.55], [-6.56, 1.61, 39.88], [-0.09, 3.44, 39.22], [-6.56, 1.61, 37.9], [-0.09, 3.44, 37.23], [-8.18, 2.53, 36.57], [-0.1, 3.44, 35.25], [-8.17, 2.53, 34.6], [-6.56, 1.61, 33.93], [-8.18, 2.53, 32.63], [-8.19, 4.36, 31.9], [-0.11, 3.4, 31.35], [-1.71, 2.55, 48.43], [-0.09, 1.63, 47.79], [-3.32, 3.46, 47.13], [-0.09, 1.62, 45.81], [-3.32, 3.45, 45.15], [-1.71, 2.53, 44.5], [-3.33, 3.44, 43.2], [-1.71, 2.53, 42.53], [-0.09, 1.61, 41.87], [-1.71, 2.53, 40.55], [-0.09, 1.61, 39.88], [-3.33, 3.44, 39.22], [-0.09, 1.61, 37.9], [-3.33, 3.44, 37.23], [-1.71, 2.53, 36.57], [-3.33, 3.43, 35.25], [-1.72, 2.51, 34.6], [-0.09, 1.61, 33.95], [-1.71, 2.47, 32.61], [-1.71, 4.31, 31.97], [-3.31, 3.4, 31.33]], "largest_force_eV_per_A": 0.021}, "notes_on_the_results": {"warnings": ["Alone, the slab of Si₂N₂O has states deep in its gap, as a face that isn't fully reconstructed does. Its bare levels, the dipole and the work may therefore be far from a real surface's, and so may the line-up where the crystals hardly bond.", "The joined cell has rearranged, moving an atom of O in Si₂N₂O by 1.6 Å, and another search could end elsewhere.", "Alone, the slab of Si₂N₂O has rearranged, moving an atom of O by 1.6 Å, much as in the joined cell. Its bare levels are that slab's, and the work is measured against it.", "The two joined cells are within 0.1 J/m² of each other, so either may form. The standard errors allow half of the differences between their values.", "The comparison with measurements had each search's own bare slabs and joined cell, so it doesn't test a work that is found this way."]}, "run_times": ["structure search with the learned potential PET-MAD and D3 (226 atoms): 834 s on 16 vCPUs (AMD EPYC).", "r²SCAN+rVV10 potentials and edges of a bulk crystal in our DFT code, 2 runs (3 to 10 atoms): 4 to 12 s each on 16 vCPUs (AMD EPYC).", "HSE06 band edges of a bulk crystal in our DFT code, 2 runs (3 to 10 atoms): 4 to 7 s each on 16 vCPUs (AMD EPYC).", "r²SCAN+rVV10 relaxation of a slab in our DFT code, 3 runs (100 to 226 atoms): 35 to 780 s each on 16 vCPUs (AMD EPYC).", "r²SCAN+rVV10 single point of a slab in our DFT code, 3 runs (100 to 226 atoms): 16 to 130 s each on 16 vCPUs (AMD EPYC).", "r²SCAN+rVV10 single point of the table's slab in our DFT code (100 atoms): 93 s on 16 vCPUs (Intel Xeon).", "r²SCAN+rVV10 single point of a slab in our DFT code, 2 runs (226 atoms): 105 to 256 s each on 16 vCPUs (AMD EPYC, Intel Xeon).", "r²SCAN+rVV10 single point of a slab in our DFT code, 2 runs (100 to 126 atoms): 34 to 37 s each on 8 vCPUs (Intel Xeon).", "potentials and band edges of a bulk crystal in our DFT code, in r²SCAN+rVV10, 2 runs (3 to 10 atoms): 6 to 9 s each on 16 vCPUs (Intel Xeon).", "search of a film's placings with the learned potential PET-MAD and D3 (226 atoms): 121 s on 16 vCPUs (AMD EPYC).", "r²SCAN+rVV10 relaxation of a slab in our DFT code (226 atoms): 706 s on 16 vCPUs (Intel Xeon).", "HSE06 band edges of Si₂N₂O, at listed points and over the zone, in our DFT code (10 atoms): 11 s on 16 vCPUs (AMD EPYC).", "HSE06 band edges of Li₂O, at listed points and over the zone, in our DFT code (3 atoms): 7 s on 16 vCPUs (AMD EPYC)."]}